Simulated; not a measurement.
{"series": "the Ga 2p line of Ga that is bonded to two As and two O at an interface, from that of the GaAs there, by the stack", "what_changes": "the stack, and the atom's own place and strain", "about": "These values are gathered from the members' own records, and the series may have further members that aren't given here. A pair of members is compared in the methods that have both. The methods disagree on it if two put it in opposite orders, each by more than any stated margin, and it's otherwise too close to tell if one is within that margin. Signs are counted likewise. A percentage is null where the mean size is within the margin. Agreement between methods doesn't show that they're right.", "quantities": [{"quantity": "its shift, in eV", "methods_and_checks": ["XPS binding energies by ΔSCF in VASP 6.6.1, with plane waves to 420 eV and PAW potentials, in the screened hybrid HSE06, the meta-GGA r²SCAN and the GGA PBEsol, each self-consistent. A binding energy is the total energy with one core electron taken from one atom, less the ground state's, with the atoms held. The valence electrons relax about the hole. The hole is spherical and has no spin, and the other core electrons are frozen, so there are no multiplets, spin–orbit splittings, satellites or widths. The structures were relaxed beforehand in our DFT code's HSE06. The runs have the one k-point (¼, ¼, ¼). The electron leaves the cell, and the hole's periodic images are removed by this study's own solution of Komsa and Pasquarello's model, with the layers' calculated optical permittivities. That leaves a lone hole at its nearest interface, with the thick layer on each side going on for ever, and with any layer of under 8.5 Å between them as it is. No layer has free carriers. Each binding energy is calculated as a difference from the same line in a gas. A shift uses no measured value. The valence edge of GaAs is its bulk's, at the layer's middle in the clean stack, in each functional's own bands, and a crystal's includes spin–orbit coupling. Its distance from this cell's last filled level is our DFT code's, with r²SCAN's for PBEsol. A measurement from the Fermi level is higher by that level's height over the edge. Against measurements, this study's HSE06 values (r²SCAN's at metals) were off on average by 0.32 eV (28.4%) in 55 shifts of atoms at interfaces or defects (with the right sign in 50 of the 51 of 0.3 eV or more), 0.33 eV (12.1%) in 16 shifts between layers (with the right sign in 16 of the 16 of 0.3 eV or more) and 0.42 eV (42% of a typical shift of 1 eV) in 38 lines counted from another element's or from a metal's Fermi level. Our marks are 25% with nine right signs in ten for each of the first two groups, and 0.5 eV for the third. By those, the first misses. Without GeO₂'s values, whose miss led us to change Ge's PAW file, the first group was 0.29 eV (26.6%) off, and the first misses. 49 more measured values have no calculated one. A measured peak's assignment to a bonding is itself often inferred, and some were measured on another shell, as Ga's and Ge's 3d. Of the shifts in the first two groups, Ga's 6 were 0.39 eV (55%) off, too small. As a test of the frozen core, HSE06's shifts between gas molecules were set against all-electron ΔSCF in PySCF: Ga 2p was, on average over 2 shifts, 0.08 eV (5%) too large. Each value is one atom's, in one small model, and atoms of one bonding differ by a few tenths of an eV in a glass. The core is frozen but for the hole."], "members": [{"member": "Ga86 in a stack of HfO₂ on Ga-terminated GaAs(001), 0.8 Å into the GaAs from interface 1", "HSE06": 0.01, "r²SCAN": 0.0, "PBEsol": -0.03}, {"member": "Ga99 in a stack of Al₂O₃ on Ga-terminated GaAs(001), 0.5 Å into the GaAs from interface 1", "HSE06": 0.43, "r²SCAN": 0.38, "PBEsol": 0.32}], "agreement": {"margin": 0.1, "all methods": {"on_each_member's_sign": {"agree": 1, "disagree": 0, "too_close_to_tell": 1}, "on_each_pair's_order": {"agree": 1, "disagree": 0}}, "r²SCAN against HSE06": {"on_each_member's_sign": {"agree": 1, "disagree": 0, "too_close_to_tell": 1}, "on_each_pair's_order": {"agree": 1, "disagree": 0}, "mean_difference": -0.03, "mean_absolute_difference_as_percent_of_the_mean_size": 13.6, "mean_absolute_difference_in_changes_between_members_as_percent_of_their_mean_size": 9.5}, "PBEsol against HSE06": {"on_each_member's_sign": {"agree": 1, "disagree": 0, "too_close_to_tell": 1}, "on_each_pair's_order": {"agree": 1, "disagree": 0}, "mean_difference": -0.075, "mean_absolute_difference_as_percent_of_the_mean_size": 34.1, "mean_absolute_difference_in_changes_between_members_as_percent_of_their_mean_size": 16.7}}}]}